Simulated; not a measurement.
{"subject": "a clean grain boundary", "material": "MoSi2 (C11b)", "boundary": "(311) twin boundary", "method": "Plane-wave PAW DFT in our DFT code, at 0 K, without vibrations or spin–orbit coupling. The cell is a periodic bicrystal of 144 atoms, with two equivalent boundaries about 12 Å apart. r²SCAN relaxed its atoms (to 0.01 eV/Å, from a shaken start in place of the program's test for saddles) and its third vector, with the other two held at r²SCAN's bulk lattice. The boundary's energy is the bicrystal's excess over the perfect crystal, on the same k-points in the plane. The work of separation is the energy to part one boundary into two faces in the same repeat, so it has no plastic work and no larger reconstruction. The faces are as the cut leaves them, and may keep part of the boundary. r²SCAN relaxed the faces on a coarser mesh, and their energy is on the bicrystal's. The values in PBEsol and RPBE are single points on r²SCAN's structures, scaled evenly to each method's own bulk volume. The bicrystal's mesh has 40 k-points, a Gaussian smearing of 0.15 eV is extrapolated to none, and the smooth cutoff's middle is 450 eV in r²SCAN, 450 eV in PBEsol and 450 eV in RPBE. The search for lower electronic states was on for these energies.", "search": "Potentials only proposed the structures. 2,500 trials, many with annealing, varied the grains' slide and the boundary's number of atoms, in one coincidence cell alone, at the crystal's own composition. Most ran on the learned potential NEP89, and the learned potential PET-MAD ranked the best. The first two searches, which were independent, ended on the same energy. r²SCAN relaxed 3 candidates, and this is the lowest that ended soundly, or the simplest within 0.003 J/m² plus 0.7% of it. The cut is the weakest that the potential found among 128 flat and wavy ones, with the two weakest compared in r²SCAN.", "lab_check": "Our energies of conducting compounds' boundaries have no lab check, as we found no usable measurement.", "our_tests": "These are of samples from all our crystals. Of 62 boundaries searched again, about three times as long and from other seeds, 4 fell by 3 to 5% in energy and no other by over 1%. In 30, grains 1.7 times as thick changed the energy by 1.3% on average (at most 6.5%), and the excess volume by 0.03 Å (10% of its mean). Relaxing 13 again, with no symmetry and the program's own tolerances and test for saddles, left 12 within 0.5%, while one grain of the other transformed. On six, VASP's r²SCAN was within 3% of our DFT code's in the work of separation, and in the energy within 4%, or 0.003 J/m² for a twin of 0.02.", "doubts": ["Its work of separation is an upper bound, as a larger repeat or a further search may find a weaker cut."], "geometry": {"relation": "The upper grain is the lower one turned by 180° about the boundary's normal.", "disorientation_deg": 40, "lower_grain's_directions": {"x": "[01-1]"}, "r²SCAN_lattice_constants_A": [3.202, 3.202, 7.818], "in_series": ["twins by 180° about the boundary's normal"]}, "boundary_energy_J_m2": {"r²SCAN": 2.256, "PBEsol": 2.26, "RPBE": 2.033}, "work_of_separation_J_m2": {"r²SCAN": 2.84, "PBEsol": 3.21, "RPBE": 2.42}, "agreement": "The methods agree on the sign of the boundary's energy, and span 10% of r²SCAN's value. The methods agree on the sign of the work of separation, and span 28% of r²SCAN's value.", "r²SCAN_form": {"about": "A bond joins unlike atoms within 3.28 Å, so any between like atoms go uncounted. An atom is disturbed if its nearest shells, of twelve or more atoms, lie, as a root mean square, over a tenth of the shortest bond from their places in either grain. A hole's radius is the distance from its middle to the nearest nucleus. Counts are for one boundary.", "excess_volume_A3_per_A2": 0.27, "repeat_in_coincidence_cells": 1, "repeat's_area_A2": 79.8, "the_boundary's_plane_is": "no mirror or glide plane", "disturbed_atoms_per_nm2": 45.1, "net_bonds_missing_per_nm2": 12.5, "bonds_cut_in_separation_per_nm2": 20.0, "shortest_distances_A": {"bicrystal": {"Mo–Mo": 2.83, "Mo–Si": 2.36, "Si–Si": 2.36}, "bulk": {"Mo–Mo": 3.2, "Mo–Si": 2.6, "Si–Si": 2.58}}, "roomiest_hole's_radius_A": {"bicrystal": 2.14, "bulk": 1.73}}, "r²SCAN_sites": {"about": "The 12 most disturbed of the boundary's unlike sites, and then the bulk's.", "columns": ["element", "height_over_the_boundary_A", "in_each_repeat", "bonds", "shortest_bond_A", "mean_bond_A", "voronoi_volume_A3", "bader_charge_e"], "rows": [["Si", -0.83, 1, 4, 2.47, 2.71, 15.9, -0.07], ["Si", 0.11, 1, 4, 2.45, 2.63, 15.8, -0.09], ["Si", 0.81, 1, 4, 2.4, 2.48, 13.7, -0.2], ["Si", 0.58, 1, 4, 2.36, 2.44, 12.7, -0.09], ["Si", -0.71, 1, 4, 2.5, 2.56, 16.2, -0.05], ["Si", -0.5, 1, 4, 2.44, 2.54, 14.1, -0.05], ["Si", 0.93, 1, 5, 2.52, 2.76, 16.4, -0.14], ["Mo", -0.45, 1, 8, 2.46, 2.55, 13.3, 0.12], ["Si", 0.81, 1, 4, 2.51, 2.72, 14.8, -0.07], ["Mo", 0.6, 1, 9, 2.49, 2.56, 13.3, 0.14], ["Mo", 1.19, 1, 8, 2.36, 2.54, 13.7, 0.16], ["Mo", -0.74, 1, 9, 2.38, 2.63, 14.0, 0.13], ["Mo", "bulk", null, 10, 2.6, 2.61, 13.3, 0.16], ["Si", "bulk", null, 5, 2.6, 2.61, 13.4, -0.08]]}, "r²SCAN_other_forms": [{"repeat_in_coincidence_cells": 1, "boundary_energy_J_m2": 2.339, "excess_volume_A3_per_A2": 0.34}, {"repeat_in_coincidence_cells": 1, "boundary_energy_J_m2": 2.39, "excess_volume_A3_per_A2": 0.36}], "r²SCAN_structure": {"about": "The relaxed bicrystal, in Cartesian Å. One boundary lies at z = 12.32, and the other at about 0.", "cell": [[8.448, 0.0, 0.0], [3.64, 9.448, 0.0], [0.0, 0.0, 24.633]], "atoms": ["Si 4.07 2.74 0.11", "Si 7.75 6.72 0.58", "Mo 5.44 7.72 0.60", "Si 11.64 8.83 0.81", "Si 2.53 4.46 0.81", "Si 5.51 0.71 0.93", "Mo 8.48 4.56 1.19", "Si 6.00 5.38 1.48", "Mo 2.98 1.09 1.55", "Si 3.64 6.47 1.78", "Si 9.04 2.08 1.86", "Mo 9.63 7.41 2.05", "Si 6.68 3.08 2.20", "Si 7.23 8.31 2.39", "Mo 4.22 4.00 2.58", "Si 4.84 9.17 2.70", "Mo 7.22 0.69 2.94", "Si 10.22 4.95 2.99", "Si 7.84 5.89 3.26", "Si 4.78 1.57 3.29", "Mo 5.41 6.79 3.58", "Si 2.40 2.49 3.65", "Si 3.00 7.75 3.89", "Mo 8.43 3.45 4.05", "Si 9.06 8.68 4.17", "Si 6.01 4.39 4.40", "Mo 2.99 0.14 4.57", "Si 3.63 5.33 4.73", "Si 0.57 1.07 4.87", "Mo 9.64 6.28 5.05", "Si 6.62 1.98 5.19", "Si 7.21 7.21 5.41", "Mo 4.21 2.92 5.52", "Si 4.83 8.12 5.74", "Si 1.78 3.85 5.88", "Mo 10.85 9.06 6.02", "Si 7.85 4.79 6.22", "Si 4.79 0.53 6.38", "Mo 5.42 5.72 6.55", "Si 2.40 1.43 6.71", "Si 2.99 6.67 6.90", "Mo 8.43 2.37 7.07", "Si 9.05 7.59 7.23", "Si 6.00 3.30 7.36", "Mo 6.62 8.52 7.57", "Si 3.64 4.24 7.70", "Si 0.55 0.02 7.96", "Mo 9.64 5.18 8.01", "Si 6.63 0.90 8.25", "Si 7.20 6.13 8.44", "Mo 4.21 1.83 8.55", "Si 4.82 7.05 8.73", "Si 1.80 2.74 8.86", "Mo 10.83 8.00 9.04", "Si 7.87 3.76 9.13", "Si 8.41 8.91 9.46", "Mo 5.45 4.62 9.49", "Si 2.37 0.35 9.81", "Si 3.04 5.59 9.83", "Si 8.99 6.55 10.15", "Mo 8.41 1.31 10.24", "Si 5.94 2.17 10.37", "Mo 6.54 7.47 10.55", "Si 3.66 3.28 10.62", "Mo 9.77 4.12 10.90", "Si 4.13 8.30 10.94", "Si 10.14 9.14 11.41", "Si 7.41 3.71 11.49", "Mo 4.13 0.75 11.58", "Si 4.80 5.98 11.60", "Si 1.94 1.95 11.82", "Mo 10.76 6.81 11.87", "Si 8.01 6.71 12.42", "Si 4.34 2.73 12.89", "Mo 6.64 1.73 12.92", "Si 9.56 4.99 13.13", "Si 0.44 0.62 13.13", "Si 6.58 8.73 13.25", "Mo 3.60 4.89 13.50", "Si 6.09 4.07 13.79", "Mo 9.11 8.36 13.87", "Si 8.45 2.98 14.09", "Si 3.05 7.37 14.17", "Mo 2.45 2.04 14.37", "Si 5.41 6.37 14.52", "Si 4.86 1.14 14.71", "Mo 7.87 5.44 14.89", "Si 7.25 0.28 15.02", "Mo 4.86 8.76 15.25", "Si 1.87 4.50 15.31", "Si 4.25 3.56 15.58", "Si 7.31 7.88 15.61", "Mo 6.68 2.66 15.89", "Si 9.69 6.95 15.97", "Si 9.09 1.70 16.20", "Mo 3.66 6.00 16.37", "Si 3.03 0.77 16.48", "Si 6.07 5.06 16.72", "Mo 9.10 9.31 16.88", "Si 8.46 4.12 17.04", "Si 11.52 8.38 17.19", "Mo 2.45 3.17 17.36", "Si 5.46 7.47 17.51", "Si 4.87 2.23 17.73", "Mo 7.88 6.53 17.84", "Si 7.26 1.33 18.06", "Si 10.31 5.59 18.19", "Mo 1.23 0.38 18.34", "Si 4.24 4.65 18.54", "Si 7.30 8.92 18.70", "Mo 6.67 3.73 18.87", "Si 9.69 8.01 19.02", "Si 9.09 2.77 19.21", "Mo 3.66 7.08 19.39", "Si 3.04 1.86 19.55", "Si 6.09 6.15 19.68", "Mo 5.47 0.93 19.88", "Si 8.45 5.21 20.02", "Si 11.53 9.43 20.28", "Mo 2.44 4.26 20.33", "Si 5.46 8.55 20.56", "Si 4.88 3.31 20.76", "Mo 7.88 7.62 20.86", "Si 7.27 2.40 21.05", "Si 10.29 6.71 21.17", "Mo 1.26 1.45 21.36", "Si 4.22 5.69 21.45", "Si 3.68 0.54 21.78", "Mo 6.64 4.83 21.80", "Si 9.72 9.10 22.12", "Si 9.05 3.86 22.15", "Si 3.10 2.90 22.47", "Mo 3.68 8.13 22.55", "Si 6.15 7.28 22.69", "Mo 5.55 1.98 22.87", "Si 8.43 6.16 22.93", "Mo 2.32 5.33 23.21", "Si 7.96 1.15 23.26", "Si 1.95 0.31 23.73", "Si 4.68 5.74 23.80", "Mo 7.96 8.70 23.90", "Si 7.29 3.46 23.92", "Si 10.15 7.50 24.14", "Mo 1.33 2.64 24.19"]}, "run_times": ["search for the boundary's low forms, on the learned potential NEP89 (in LAMMPS) and the learned potential PET-MAD, 2 runs: 1,454 to 1,491 s each on 16 vCPUs (AMD EPYC).", "r²SCAN relaxation of the bulk, in our DFT code (3 atoms): 138 s on 16 vCPUs (AMD EPYC).", "r²SCAN relaxation of one form of the boundary, with single points of it and of the perfect crystal, in our DFT code, 3 runs (144 atoms): 197 to 302 s each on 32 vCPUs (AMD EPYC, Intel Xeon).", "r²SCAN single points of the bicrystal and the perfect crystal, in our DFT code, 3 runs (144 atoms): 414 to 547 s each on 32 vCPUs (AMD EPYC).", "search for the weakest cut, on the learned potential PET-MAD (144 atoms): 106 s on 16 vCPUs (Intel Xeon).", "r²SCAN relaxation and single point of the cleaved cell, in our DFT code, 2 runs (144 atoms): 1,018 to 1,729 s each on 32 vCPUs (AMD EPYC, Intel Xeon).", "PBEsol relaxation of the bulk, in our DFT code (3 atoms): 99 s on 16 vCPUs (AMD EPYC).", "PBEsol single points of the bicrystal and the perfect crystal, in our DFT code (144 atoms): 237 s on 32 vCPUs (AMD EPYC).", "PBEsol single point of the cleaved cell, in our DFT code (144 atoms): 356 s on 32 vCPUs (AMD EPYC).", "RPBE relaxation of the bulk, in our DFT code (3 atoms): 151 s on 16 vCPUs (AMD EPYC).", "RPBE single points of the bicrystal and the perfect crystal, in our DFT code (144 atoms): 255 s on 32 vCPUs (AMD EPYC).", "RPBE single point of the cleaved cell, in our DFT code (144 atoms): 329 s on 32 vCPUs (AMD EPYC)."]}